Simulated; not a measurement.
{"reaction": "Ir(acac)(CO)2 + SiH2Cl2 → IrH(CO)2 + SiHCl2OC(CH3)(CHC(CH3)(O))", "what": "Exchange of ligands in the gas: acac on Ir changes places with H on the Si of SiH2Cl2.", "abbreviations": {"acac": "acetylacetonate, C5H7O2"}, "about": "One reaction of two uncharged molecules in the gas. The first is a precursor for atomic layer or chemical vapour deposition, a fragment of one or the product of its earlier exchanges, and the other a co-reactant, etchant, by-product or radical that it may meet. Such reactions run where doses overlap, and are only analogues of those on a surface. The reaction was listed by rule, so the same pair may react faster in another way, and its molecules may never have been made. Each is taken as a monomer, though some, such as BH3 and many of Al's, dimerise. Formulas show which atoms are joined, and no multiple bonds.", "method": {"program": "PySCF 2.15.1, in Gaussian basis sets with density fitting. Elements beyond Kr have scalar-relativistic core potentials, and lighter ones no relativity.", "search": "The learned potential OrbMol-v2 searched each molecule's shapes, conformers and spins. It sought the path from random guesses with the bonds half made, and by drawing the free molecules together, and followed each saddle down on both sides. Isomers of one complex are taken to interconvert freely.", "structures": "The lowest few forms of each molecule and the lowest path's saddles were relaxed in ωB97X-D3(BJ), in def2-TZVP with def2-SVP on C and H. So were that path's intermediates, and the reactants' complex and the deepest one where the potential binds them by over 34 kJ/mol, in one whole spin. That functional also gave the harmonic vibrations (by finite differences), the dipoles, the Mayer bond orders and the Hirshfeld charges, whose free atoms are spherical, spin-restricted Hartree–Fock ones.", "energies": "Single points on those structures in def2-TZVPD, with no counterpoise correction. ωB97M-V is the main method, and each molecule has the spin that is lowest in it. Open shells are unrestricted, and so is a singlet saddle, pair's complex or molecule with a partly filled d shell, where ωB97X-D3(BJ) finds that lower. Those states were tested for stability only in that functional, from which the others start. The d⁰ molecules of Cr, Ru and Os were tested too, unless a doubt says otherwise, but are taken as open shells only where all four functionals prefer that by 8 kJ/mol or more, since exact exchange favours it. Other singlet molecules are restricted and untested. r²SCAN has no exact exchange, and usually puts barriers too low. Spin–orbit coupling is left out, but for the levels of free O, OH and halogen atoms, which are from separate first-order PBE0 runs in our DFT code.", "thermal_terms": "Ideal gases at 1 bar, of rigid rotors with unscaled harmonic vibrations, each in one conformer. The entropy of modes under about 100 cm⁻¹ is damped by Grimme's formula. All the methods share these terms.", "rates": "Transition-state theory from the free reactants over each saddle, with Eckart's tunnelling. That is in series with their meeting, as hard spheres 5 Å across, and with the products' parting, by detailed balance with such a meeting (or for a single product, with its falling apart at kT/h). They're forward rates, in the limit of high pressure, with any complex in a steady state. An error of 10 kJ/mol changes one eightfold at 300 °C. The shared entropies' error can be tenfold too, and isn't in the spread."}, "known_errors": ["Against measurements on small molecules, ωB97M-V missed three of our five marks. Its reaction enthalpies are off by 7 kJ/mol on average (8%) in 27 cases with no transition metal, which passed, and by 20 (24%) in 14 with one, which missed. Its 16 rates of abstraction are off threefold on average, which passed. Its 12 other rates are off twentyfold, and their changes between like cases by 106%, which missed. The worst are its only two of transition metals: Ti(NMe2)4 with NH3 is ten million times too slow, for no known reason, and Fe(CO)4 with H2, which changes spin, 20,000 times too fast. Its 20 activation energies are off by 7 kJ/mol (42%), which missed. In that order CCSD(T), which lacks that Ti case, is off by 6%, 16%, elevenfold, eightfold and 21%. Four more cases have no calculated rate. Nearly all the rates are of silanes and germanes, and none is of Mo, W, Ru, Rh or Ir, nor of an exchange between centres, a silylation, an addition to an oxo or a transfer of O.", "In 47 random cases with a rate, most of them small, a separate search from other random starts gave one over ten times higher in 1 (2%), by 300,000 times, and over ten times lower in 2.", "DFT refines only the potential's lowest saddle for a stage, unless that fails. "], "molecules": {"Ir(acac)(CO)2": {"spin": "singlet", "reacting_bonds": ["Ir–O 2.04 Å, order 0.47; summed over that group's 2 donor atoms, 0.94"], "charges_e": ["Ir +0.09"], "dipole_D": 4.24, "symmetry_number": 2}, "SiH2Cl2": {"spin": "singlet", "reacting_bonds": ["Si–H 1.47 Å, order 0.94"], "charges_e": ["Si +0.35"], "dipole_D": 1.23, "symmetry_number": 2}, "IrH(CO)2": {"spin": "singlet", "reacting_bonds": ["Ir–H 1.54 Å, order 0.97"], "charges_e": ["Ir -0.01"], "dipole_D": 1.49, "symmetry_number": 1}, "SiHCl2OC(CH3)(CHC(CH3)(O))": {"spin": "singlet", "reacting_bonds": ["Si–O 1.72 Å, order 0.91; summed over that group's 2 donor atoms, 1.53"], "charges_e": ["Si +0.37"], "dipole_D": 7.46, "symmetry_number": 1}}, "reaction_enthalpy_at_298_K_kJ_mol": {"ωB97M-V": 107.5, "PW6B95-D3(BJ)": 105.9, "PBE0-D3(BJ)": 112.4, "r²SCAN-D4": 119.1, "range": "13.2 kJ/mol, 12% of their mean size", "signs": "agree"}, "of_which_zero_point_kJ_mol": -3.0, "reaction_entropy_at_298_K_J_mol_K": 26.5, "ωB97M-V_reaction_free_energy_at_1_bar_kJ_mol": {"100 °C": 97.5, "200 °C": 94.5, "300 °C": 91.3, "400 °C": 88.1}, "paths": [{"whole_spin": "singlet", "tries": 176, "path": "The lowest found. A lower one may exist.", "stages": [{"saddle_between": "the reactants' complex and the products' complex, by descents on the potential, whose saddle is like this one", "imaginary_mode_cm-1": "84i", "enthalpy_over_the_free_reactants_at_298_K_kJ_mol": {"ωB97M-V": 85.8, "PW6B95-D3(BJ)": 86.9, "PBE0-D3(BJ)": 84.1, "r²SCAN-D4": 89.3, "range": "5.2 kJ/mol, 6% of their mean size", "signs": "agree"}, "of_which_zero_point_kJ_mol": 1.7, "entropy_at_298_K_J_mol_K": -172.8, "parting": ["Ir–O 2.07 Å, order 0.39; summed over that group's 2 donor atoms, 0.47", "Si–H 1.56 Å, order 0.68"], "forming": ["Ir–H 1.81 Å, order 0.30", "Si–O 1.97 Å, order 0.48"], "other_bonds_between_the_two": ["Ir–Si 2.83 Å, order 0.17"], "charge_on_the_first_reactants_atoms_e": 0.15, "structure_Å": "Ir 0.00 0.00 0.00; C -0.90 -4.13 1.14; H -1.34 -4.32 0.15; H 0.10 -4.59 1.16; H -1.52 -4.60 1.92; C -0.74 -2.65 1.35; O -0.27 -2.03 0.36; C -1.11 -2.09 2.61; H -1.63 -2.75 3.30; C -0.81 -0.82 3.06; C -1.21 -0.37 4.43; H -0.30 -0.14 5.00; H -1.79 0.57 4.34; H -1.81 -1.12 4.96; O -0.14 0.06 2.36; C -1.02 -0.14 -1.53; O -1.62 -0.24 -2.51; C 0.29 1.78 -0.40; O 0.47 2.88 -0.64; Cl 3.75 0.97 1.55; Si 1.78 0.45 2.15; H 1.64 -0.21 0.74; H 1.38 1.80 2.55; Cl 2.25 -0.98 3.55"}], "lowest_complexes_found": [{"what": "an intermediate that of the reacting bonds has only the old Ir–O and the new Ir–H, off the path that was found", "enthalpy_over_the_free_reactants_at_298_K_kJ_mol": {"ωB97M-V": -58.6, "PW6B95-D3(BJ)": -37.6, "PBE0-D3(BJ)": -49.5, "r²SCAN-D4": -48.0, "range": "21.0 kJ/mol, 43% of their mean size", "signs": "agree"}, "entropy_at_298_K_J_mol_K": -159.5, "parting": ["Ir–O 2.06 Å, order 0.46; summed over that group's 2 donor atoms, 0.77", "Si–H 2.63 Å, order 0.08"], "forming": ["Ir–H 1.61 Å, order 0.82", "Si–O 3.04 Å, order 0.00; summed over that group's 2 donor atoms, 0.05"], "other_bonds_between_the_two": ["Ir–Si 2.32 Å, order 0.92"], "charge_on_the_first_reactants_atoms_e": 0.2}]}], "rates": {"°C": [100, 200, 300, 400], "log10_rate_constant_cm3_per_molecule_and_s": {"ωB97M-V": [-27.6, -24.9, -23.2, -22.0], "PW6B95-D3(BJ)": [-27.7, -25.1, -23.3, -22.1], "PBE0-D3(BJ)": [-27.3, -24.8, -23.1, -21.9], "r²SCAN-D4": [-28.1, -25.3, -23.5, -22.3], "range": [0.8, 0.5, 0.4, 0.4]}, "ωB97M-V_log10_chance_per_collision": [-18.0, -15.4, -13.7, -12.5], "ωB97M-V_limited_at_300_°C_by": "a saddle", "ωB97M-V_tunnelling_factor_at_the_highest_saddle": [1.0, 1.0, 1.0, 1.0]}, "run_times": ["search over shapes, conformers and spins, with the learned potential OrbMol-v2, 4 runs (5 to 19 atoms): 13 to 120 s each on 4 vCPUs (AMD EPYC, Intel Xeon).", "ωB97X-D3(BJ) relaxations and vibrations, and single points in four functionals, in PySCF, 2 runs (6 to 19 atoms): 769 to 1,615 s each on 16 vCPUs (AMD EPYC).", "ωB97X-D3(BJ) relaxations and vibrations, and single points in four functionals, in PySCF (5 atoms): 66 s on 4 vCPUs (AMD EPYC).", "ωB97X-D3(BJ) relaxations and vibrations, and single points in four functionals, in PySCF (18 atoms): 1,110 s on 8 vCPUs (AMD EPYC).", "search for a reaction's path, with the learned potential OrbMol-v2, 2 runs (24 atoms): 662 to 1,257 s each on 16 vCPUs (Intel Xeon).", "ωB97X-D3(BJ) saddle search and vibrations, and single points in four functionals, in PySCF (24 atoms): 3,483 s on 16 vCPUs (AMD EPYC).", "ωB97X-D3(BJ) relaxation of a complex, its vibrations, and single points in four functionals, in PySCF (24 atoms): 4,558 s on 16 vCPUs (Intel Xeon)."]}